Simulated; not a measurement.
{"formula": "Ba2ZnSi2S7", "space_group": "C2/c", "property": "lattice thermal conductivity", "of": {"temperature_K": 300}, "method": {"name": "the phonons' Boltzmann equation with three-phonon, four-phonon and isotope scattering, and wave-like tunnelling between branches, on forces from r²SCAN+rVV10", "program": "The DFT code, phono3py 4.13 and FourPhonon 1.3, with our own scripts for the force constants", "known_error": "In our test of r²SCAN near 300 K on 44 crystals that are bonded in three dimensions, it lay typically 13% above single crystals' measured values and 50% above polycrystals', and one in ten was off by a factor of 2."}, "notes": ["The crystal is taken as perfectly ordered, and any mixing of its elements on one kind of site, as in a solid solution, would usually lower the conductivity, and greatly if their masses differ widely.", "The conductivity is a mean over directions, for the perfect lattice as it is at 0 K, whether or not that survives to this temperature.", "The force constants were fitted to the forces in 70 randomly displaced supercells, with Born charges found by perturbation theory with r²SCAN.", "The strongest bonds set the cubic forces' share, which says little of a loosely held atom.", "The carriers' medians are weighted by the heat that each mode carries, and that of the free path needn't be the product of the other two. These medians follow whichever modes still carry the heat, so more scattering can raise them.", "Branches are counted from the lowest at each wavevector.", "The phonons' mesh has 250 wavevectors, and a listed mode's share of the heat is that of all its equivalent wavevectors together. The modes nearest Γ also stand for the longer waves that the mesh misses, so their shares, and those of the lowest frequencies, depend on the mesh.", "Tunnelling between branches is in the conductivity, and is left out of the shares of the heat and of the medians.", "An element's sites are numbered in the order in which the structure lists them.", "Wavevectors q are in the reciprocal axes of the conventional cell.", "The remaining notes are on the crystal's structure and ground state.", "The gap in r²SCAN+rVV10 is typically 20 to 30% too narrow, by our tests."], "structure": {"cell": {"a": 10.141, "b": 12.705, "c": 10.111, "beta": 112.51}, "sites": [["Ba", "8f", 0.2281, 0.0471, 0.4706], ["Zn", "4e", 0, 0.744, 0.25], ["Si", "8f", 0.1163, 0.2892, 0.1341], ["S", "4e", 0, 0.369, 0.25], ["S", "8f", 0.0241, 0.3694, 0.9356], ["S", "8f", 0.107, 0.1264, 0.1351], ["S", "8f", 0.1795, 0.143, 0.751]], "relaxed_in": "r²SCAN+rVV10", "starting_structure": "a guess, made by putting other elements into another crystal's structure, and relaxing or resizing it with learned potentials"}, "values": {"conductivity_W_per_m_K": 2.0, "conductivity_by_axis_W_per_m_K": {"a": 1.9, "b": 2.0, "c": 2.1}, "isotopically_pure_conductivity_W_per_m_K": 2.0, "conductivity_in_100_nm_grains_W_per_m_K": 1.2, "conductivity_by_axis_within_one_100_nm_grain_W_per_m_K": {"a": 1.3, "b": 1.0, "c": 1.4}, "frequency_below_which_heat_is_carried_in_100_nm_grains_cm-1": {"50%": 39, "90%": 124}, "percent_of_heat_by_the_lowest_three_branches_in_100_nm_grains": 71, "lattice_thermal_diffusivity_mm2_per_s": 1.4, "isochoric_heat_capacity_MJ_per_m3_K": 1.45, "heat_carriers": {"median_free_path_nm": 61, "median_speed_km_per_s": 2.3, "median_lifetime_ps": 24, "percent_of_heat_capacity_that_carries_half_the_heat": 0.39}, "frequency_below_which_heat_is_carried_cm-1": {"50%": 33, "90%": 81}, "percent_of_heat_by_frequency_cm-1": {"0 to 20": 15, "20 to 40": 55, "40 to 60": 17, "60 to 80": 3, "80 to 100": 2, "100 to 120": 2, "120 to 140": 1, "over 140": 5}, "percent_of_heat_by_branch": {"1": 25, "2": 32, "3": 25, "4": 2, "5": 2, "6": 1, "7 to 72": 13}, "modes_that_carry_the_most_heat": [{"branch": 3, "at": "q = (0, 1/5, 0)", "equivalent_wavevectors": 2, "frequency_cm-1": 24, "speed_km_per_s": 4.4, "lifetime_ps": 91, "percent_of_heat": 7.3}, {"branch": 2, "at": "q = (0, 1/5, 1/5)", "equivalent_wavevectors": 4, "frequency_cm-1": 23, "speed_km_per_s": 2.5, "lifetime_ps": 63, "percent_of_heat": 3.7}, {"branch": 2, "at": "q = (1/5, 1/5, 0)", "equivalent_wavevectors": 4, "frequency_cm-1": 23, "speed_km_per_s": 2.5, "lifetime_ps": 51, "percent_of_heat": 3.0}, {"branch": 2, "at": "q = (1/5, 0, 0)", "equivalent_wavevectors": 2, "frequency_cm-1": 18, "speed_km_per_s": 2.5, "lifetime_ps": 78, "percent_of_heat": 2.9}, {"branch": 3, "at": "q = (1/5, 0, −1/5)", "equivalent_wavevectors": 2, "frequency_cm-1": 38, "speed_km_per_s": 4.1, "lifetime_ps": 28, "percent_of_heat": 2.9}, {"branch": 3, "at": "q = (1/5, 0, 0)", "equivalent_wavevectors": 2, "frequency_cm-1": 33, "speed_km_per_s": 4.2, "lifetime_ps": 25, "percent_of_heat": 2.7}, {"branch": 1, "at": "q = (1/5, 1/5, 0)", "equivalent_wavevectors": 4, "frequency_cm-1": 21, "speed_km_per_s": 2.3, "lifetime_ps": 55, "percent_of_heat": 2.7}, {"branch": 3, "at": "q = (0, 0, 1/5)", "equivalent_wavevectors": 2, "frequency_cm-1": 33, "speed_km_per_s": 4.3, "lifetime_ps": 24, "percent_of_heat": 2.6}], "heat_capacity_weighted_anharmonic_linewidth_percent_of_frequency": 2.3, "cubic_forces_at_classical_thermal_displacements_percent_of_harmonic": 18, "four_phonon_percent_of_heat_carrying_phonons_scattering": 6, "tunnelling_percent_of_conductivity": 8}, "ground_state": {"method": "r²SCAN+rVV10", "program": "dft", "energy_above_hull_meV_per_atom": 12, "magnetic_order": "none"}, "notes_on_the_results": {"notes": ["The conductivity would be 7% higher without four-phonon scattering, and unchanged in the relaxation-time approximation.", "Our own correction for the longest sound waves, which phono3py's mesh samples poorly, gives 18% of the conductivity.", "The grains' walls are taken to scatter every phonon. The conductivity in grains includes 0.16 W/(m K) of tunnelling, which was calculated again with the walls' scattering added to the modes' widths. The values by axis within one grain include tunnelling.", "Tunnelling isn't calculated again for the mean values without four-phonon scattering and with one isotope of each element, but is held at 0.16 W/(m K).", "By the fitted force constants, the lowest optical mode at Γ is 53 cm⁻¹, moving the atoms mostly along c, with 81% of its kinetic energy on Ba and 18% on S; and the lowest mode of the waves that double the cell, at q = (0, 0, 1/2), is 37 cm⁻¹, moving the atoms mostly along a, with 54% of its kinetic energy on Ba and 31% on S (11% on S4). Under 40 cm⁻¹ the fit can be off by tens of cm⁻¹, and can hide a weak instability. A mode can be low because its atoms are heavy, so these shares needn't show which atom is held most loosely.", "A separate calculation of its harmonic spectrum, by frozen waves, found no imaginary mode at its own wavevectors."]}, "run_times": {"this_property": ["Drawing of randomly displaced supercells: 3 s on 4 vCPUs (AMD EPYC).", "r²SCAN+rVV10 single point, 74 runs: from 10 s (72 atoms, 4 k-points) to 48 s (120 atoms, 2×2×2 k-mesh) on 16 vCPUs (AMD EPYC), summing to 26 min.", "r²SCAN DFPT permittivity and Born charges with their ground state (24 atoms, 18 k-points, further k-points of its own for the field's response): 34 s on 16 vCPUs (AMD EPYC).", "phono3py and FourPhonon, phonon Boltzmann transport with three-phonon scattering and randomly sampled four-phonon processes, after a fit of force constants to given forces (24 atoms, 250 three-phonon q-points): 8.4 min on 16 vCPUs (AMD EPYC).", "Together these used 9.2 vCPU-hours."]}}